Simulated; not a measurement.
{"film": "amorphous Ga–Zn oxide (Ga:Zn = 5:1)", "defect": "an oxygen vacancy", "series": "Oxygen vacancies in amorphous Ga–Zn oxide (Ga:Zn = 5:1), from site to site", "method": "Plane-wave PAW DFT in our DFT code, at the one k-point (¼, ¼, ¼) and at the film's own fixed lattice. r²SCAN found the structures, with the middle of a smooth cutoff at 330 eV in the searches and then at 540 eV. HSE06, DD-PBE0 and HISS are single points at those structures, at 510 eV. DD-PBE0 has 1/ε∞ = 0.309 of exact exchange, by the film's calculated ε∞, and HISS is a double range-separated hybrid. An even number of electrons was relaxed without spin, and then tested for a lower magnetic state in r²SCAN, but in the hybrids only at saddles with a narrow gap. \"HSE06, relaxed\" is no single point, but has each structure converged again in HSE06. At each charge DFT relaxed starting structures about the site, and for a full shell that stayed there a learned potential proposed more. The lowest form at the site was taken, which needn't be the lowest in the cell. Where hops were searched, it then settled, step by step, into any lower minimum that it reaches with its electrons kept, either over less than 0.2 eV or, if that minimum is no hop away, by a way no higher than its lowest hop. Values are for the settled form unless they say otherwise. A vacancy lies at that O site of the perfect film which is left over when all O are matched to those by the least movement, so it can move while trapped electrons stay on some of the same metals. An ionised one often settles at another site, and its main level then includes that move. Annealing, which wasn't done, would let an ionised one find lower sites and the glass close up further about it, and so raise its levels. A hop moves an O or H by over 1.5 Å to another site, or changes what an H is bonded to. It keeps any trapped electrons at every minimum and saddle on its way, and in r²SCAN has a barrier back of at least 0.15 eV. Its barrier is r²SCAN's highest saddle over the start, with no zero-point energy or correction for images. Where it has several, those within 0.1 eV of that one were tested too, and some lower ones, as where its prefactor is large. Its rate adds the waiting time over any of them that lengthens the wait by a quarter or more in some method. An untested one may still be the slowest. A rate is along that one way, and counts no time in any minimum but the start. A hop's end may fall further. A single hop may be undone, so these aren't the activation energies of diffusion. Climbing-image nudged elastic bands (NEBs) ran towards the likeliest neighbouring minima. A saddle was sought at each hump, and any that converged was relaxed down both sides, until saddles, or NEBs with no hump, joined the two ends, or a few rounds had run. The lowest hops found are given, with each sort of end in turn. Rates are from harmonic transition-state theory with quantum modes and no thermal expansion, times Skodje and Truhlar's tunnelling factor for a parabolic barrier. A prefactor is one saddle's rate divided by exp(−barrier/kT), so it includes the zero-point energy, which the barrier leaves out. Every method's rate has r²SCAN's prefactor, in which any other mode within 15 cm⁻¹ of zero counts as 15. The modes are the whole cell's, at the lower cutoff. Structures and charges are r²SCAN's. In, Ga and Zn count as bonded to O within 2.65, 2.35 and 2.5 Å, and to H within 2.45, 2.2 and 2.25. A bond to O is broken or made if it passes that by 0.15 Å on both sides. Coordinates are in Å from the O, the vacant site, the H or the middle of two H.", "film's_making": "The film is modelled by 8 cubic, periodic and stoichiometric cells of 174 atoms, with no surface and no hydrogen of their own. A learned potential cooled each from a melt, at 10 K/ps from 1,900 to 700 K, at no pressure. r²SCAN relaxed the cells to zero pressure, though a cube keeps a shear stress of about 1 GPa, and aged them: it put a vacancy (neutral, and +2) or a proton at each O, or a hydride beside each metal atom, relaxed, undid that and relaxed again, and kept any form that was over 0.04 eV lower with no O–O or metal–metal bond. A wider search can still find lower ones. A sputtered or ALD film isn't made so, and its structure may differ.", "known_errors": "At 34 sites r²SCAN's search was repeated with twice the effort and another seed. Of their 50 lowest barriers, 37 stayed within 0.05 eV. The rest moved by a median of 24%, and three several-fold, mostly as the defect began in another form. At the full cutoff and with opposite finite differences, 12 hops' r²SCAN prefactors moved by 0.08 of a decade (root mean square; 20%), but the harmonic approximation itself wasn't tested. Converged again in cells eight times as large, in r²SCAN at the lower cutoff, 61 barriers moved by 0.10 eV (root mean square; 12% of their mean), and most where the defect rearranges the film widely. Nine more had saddles whose filled level lay over r²SCAN's conduction edge or within 0.3 eV of it, and at least four of those ionised. Even with their electrons kept at the defect, the nine fell by 25% on average (17% in HSE06 at those structures), and two by over 75%. At the same structures, 31 r²SCAN barriers differed in VASP by 0.05 eV (root mean square; 6%). Against the RPA at the same structures, 36 barriers of defects with H were on average 12% lower in r²SCAN, and 7 to 8% in HSE06 and DD-PBE0, while HISS's scattered by 12%. For 24 of bare vacancies, the root mean square difference was 5% in HSE06 and DD-PBE0, 10% in r²SCAN and 14% in HISS. ", "lab_check": "We found no measured barrier or rate that is known to be this defect's, so these values are unchecked. Models of films' anneals and transistors' drift that were built on like calculations have missed their tests against measurements.", "cell": {"atoms": "Ga60 Zn12 O102", "side_Å": 12.78, "film's_density_g/cm³": 5.2}, "site": "cell 4, site 169 (Ga3), an O that was chosen at random, apart from its cell's others, but its defect then led to a lower form of the cell, in which it needn't be a typical one", "charges": [{"charge": "+2", "start": {"vacant_O_site_in_the_perfect_film": {"its_metals_(and_how_many_O_each_has)": "Ga at 1.86 Å (4 O), Ga at 1.86 Å (4 O), Ga at 1.95 Å (5 O)", "Bader_charge_e": -1.31, "electron's_potential_energy_over_the_mean_at_O_eV": -0.08}}, "search": "11 relaxations at neighbouring places, 32 NEBs and 24 saddles", "hops": [{"hop": "the vacancy moves", "saddles_on_the_way": 4, "at_the_highest": "a rearrangement on the way", "film's_change": {"furthest_move": "O by 2.18 Å", "move_over_0.5_Å": "5 O, 4 Ga and 1 Zn", "bonds_broken": "6 Ga–O and 1 Zn–O", "bonds_made": "7 Ga–O and 1 Zn–O"}, "saddle": {"its_unstable_mode_moves_most": "O", "moving_O's_metals": "Ga at 1.81 Å (4 O), Ga at 1.94 Å (5 O), Zn at 2.28 Å (5 O), Ga at 2.35 Å (5 O)", "atoms_within_3.5_Å_of_the_moving_O_xyz": "O 0.00 0.00 0.00; Ga 1.07 1.35 0.58; Ga 0.66 -1.61 -0.87; Zn -0.82 0.64 -2.03; Ga 0.57 -1.25 1.90; O -0.27 -2.49 0.72; O 1.87 0.17 1.84; O -0.40 -1.21 -2.33; O 2.54 -0.66 -1.13; O -0.59 2.69 -1.22; O 2.18 2.04 -0.81; O 0.48 2.94 1.33", "imaginary_wavenumber_cm⁻¹": 108}, "end": {"metals_about_the_emptied_site": "Ga3"}, "end_over_the_start_eV": {"r²SCAN": 0.34, "HSE06": 0.35, "DD-PBE0": 0.43, "HISS": 0.52, "HSE06, relaxed": 0.34}, "barrier_eV": {"r²SCAN": 0.94, "HSE06": 1.03, "DD-PBE0": 1.24, "HISS": 1.52, "HSE06, relaxed": 1.03}, "barrier's_range_across_methods": {"eV": 0.59, "percent_of_their_mean": 51}, "repeats": [{"method": "Exact exchange with RPA correlation in our DFT code, on r²SCAN's orbitals, with a screening cutoff of 200 eV and at the same k-point and structures. The program warns of so coarse a mesh, but in one InGaZnO₄ cell a 2×2×2 one moved a level and two barriers by under 0.01 eV (about 1% of a barrier).", "barrier_eV": 1.08}], "zero-point_change_eV": -0.15, "rates": {"100 °C": {"prefactor_THz": 1000.0, "log10_of_the_rate_per_second": {"r²SCAN": 2.4, "HSE06": 1.1, "DD-PBE0": -1.8, "HISS": -5.6, "HSE06, relaxed": 1.1}, "range_in_decades": 7.9}, "250 °C": {"prefactor_THz": 470.0, "log10_of_the_rate_per_second": {"r²SCAN": 5.7, "HSE06": 4.8, "DD-PBE0": 2.7, "HISS": 0.0, "HSE06, relaxed": 4.7}, "range_in_decades": 5.7}, "400 °C": {"prefactor_THz": 340.0, "log10_of_the_rate_per_second": {"r²SCAN": 7.5, "HSE06": 6.8, "DD-PBE0": 5.2, "HISS": 3.1, "HSE06, relaxed": 6.8}, "range_in_decades": 4.4}}}, {"hop": "the vacancy moves", "saddles_on_the_way": 3, "film's_change": {"furthest_move": "O by 2.21 Å", "move_over_0.5_Å": "3 O, 2 Ga and 1 Zn", "bonds_broken": "5 Ga–O and 1 Zn–O", "bonds_made": "3 Ga–O"}, "saddle": {"its_unstable_mode_moves_most": "O", "moving_O's_metals": "Ga at 1.79 Å (4 O), Ga at 1.81 Å (5 O), Ga at 2.31 Å (5 O)", "atoms_within_3.5_Å_of_the_moving_O_xyz": "O 0.00 0.00 0.00; Ga 1.31 0.16 -1.21; Ga -1.10 -0.93 1.10; Ga -1.63 0.19 -1.62; O -2.43 0.39 0.19; Zn 1.19 1.82 1.30; O 0.17 1.08 -2.44; O 2.36 1.28 -0.24; O 0.34 -1.87 2.24; O -1.41 -2.67 0.47; O -1.59 -1.56 -2.11; O -0.50 2.85 1.03; Ga -2.15 2.21 0.62; O 1.93 -1.25 -2.18; O -2.15 -0.40 2.57; O 2.56 -0.59 2.19; O 0.64 1.20 3.14; Ga 2.05 -2.30 1.57", "imaginary_wavenumber_cm⁻¹": 140}, "end": {"metals_about_the_emptied_site": "Ga3Zn"}, "end_over_the_start_eV": {"r²SCAN": 0.57, "HSE06": 0.55, "DD-PBE0": 0.66, "HISS": 0.71, "HSE06, relaxed": 0.54}, "barrier_eV": {"r²SCAN": 0.98, "HSE06": 1.0, "DD-PBE0": 1.13, "HISS": 1.26, "HSE06, relaxed": 1.0}, "barrier's_range_across_methods": {"eV": 0.28, "percent_of_their_mean": 26}, "zero-point_change_eV": -0.11, "other_saddles_that_slow_it": [{"over_r²SCAN's_highest_eV": {"r²SCAN": -0.1, "HSE06": -0.11, "DD-PBE0": -0.23, "HISS": -0.39}, "imaginary_wavenumber_cm⁻¹": 134, "zero-point_change_eV": 0.0, "prefactor_THz": {"100 °C": 6.7, "250 °C": 7.3, "400 °C": 7.6}}], "rates": {"100 °C": {"prefactor_THz": 890.0, "log10_of_the_rate_per_second": {"r²SCAN": 0.9, "HSE06": 0.8, "DD-PBE0": -0.4, "HISS": -2.0, "HSE06, relaxed": 0.8}, "range_in_decades": 2.9}, "250 °C": {"prefactor_THz": 580.0, "log10_of_the_rate_per_second": {"r²SCAN": 4.4, "HSE06": 4.3, "DD-PBE0": 3.7, "HISS": 2.7, "HSE06, relaxed": 4.3}, "range_in_decades": 1.7}, "400 °C": {"prefactor_THz": 490.0, "log10_of_the_rate_per_second": {"r²SCAN": 6.3, "HSE06": 6.2, "DD-PBE0": 5.8, "HISS": 5.3, "HSE06, relaxed": 6.2}, "range_in_decades": 1.0}}, "notes": ["Its rates count the other saddle given too, while the barrier and the prefactor beside them are those of r²SCAN's highest alone. A height over it is from single points at both saddles, as the search left them, with spin tested only at a narrow gap. Relaxed HSE06 takes HSE06's."]}, {"hop": "the vacancy moves", "saddles_on_the_way": 3, "at_the_highest": "a rearrangement on the way", "film's_change": {"furthest_move": "O by 2.92 Å", "move_over_0.5_Å": "7 O and 5 Ga", "bonds_broken": "4 Ga–O and 2 Zn–O", "bonds_made": "3 Ga–O and 1 Zn–O"}, "saddle": {"its_unstable_mode_moves_most": "O", "moving_O's_metals": "Ga at 1.85 Å (4 O), Ga at 1.86 Å (4 O), Ga at 2.31 Å (5 O)", "atoms_within_3.5_Å_of_the_moving_O_xyz": "O 0.00 0.00 0.00; Ga -1.72 0.67 -0.16; Ga 1.49 1.07 -0.31; Ga -0.88 -2.14 0.00; Ga -0.66 -0.02 2.53; O -1.60 1.37 1.59; O -2.45 -1.06 -0.11; O -0.85 -1.73 1.91; O 2.59 -0.08 -1.16; O 0.99 2.25 -1.69; O 2.57 -1.59 1.04; O 2.52 2.05 0.96; O -2.74 1.47 -1.39", "imaginary_wavenumber_cm⁻¹": 103}, "end": {"metals_about_the_emptied_site": "Ga2Zn"}, "end_over_the_start_eV": {"r²SCAN": 0.59, "HSE06": 0.55, "DD-PBE0": 0.65, "HISS": 0.69, "HSE06, relaxed": 0.55}, "barrier_eV": {"r²SCAN": 1.0, "HSE06": 1.01, "DD-PBE0": 1.09, "HISS": 1.08, "HSE06, relaxed": 1.01}, "barrier's_range_across_methods": {"eV": 0.1, "percent_of_their_mean": 9}, "zero-point_change_eV": -0.05, "other_saddles_that_slow_it": [{"over_r²SCAN's_highest_eV": {"r²SCAN": -0.12, "HSE06": -0.12, "DD-PBE0": -0.19, "HISS": -0.21}, "imaginary_wavenumber_cm⁻¹": 134, "zero-point_change_eV": 0.0, "prefactor_THz": {"100 °C": 6.7, "250 °C": 7.3, "400 °C": 7.6}}], "rates": {"100 °C": {"prefactor_THz": 560.0, "log10_of_the_rate_per_second": {"r²SCAN": 0.8, "HSE06": 0.7, "DD-PBE0": -0.1, "HISS": 0.1, "HSE06, relaxed": 0.7}, "range_in_decades": 0.9}, "250 °C": {"prefactor_THz": 510.0, "log10_of_the_rate_per_second": {"r²SCAN": 4.3, "HSE06": 4.3, "DD-PBE0": 3.8, "HISS": 4.1, "HSE06, relaxed": 4.2}, "range_in_decades": 0.5}, "400 °C": {"prefactor_THz": 480.0, "log10_of_the_rate_per_second": {"r²SCAN": 6.3, "HSE06": 6.2, "DD-PBE0": 5.9, "HISS": 6.2, "HSE06, relaxed": 6.2}, "range_in_decades": 0.3}}, "notes": ["Its rates count the other saddle given too, while the barrier and the prefactor beside them are those of r²SCAN's highest alone. A height over it is from single points at both saddles, as the search left them, with spin tested only at a narrow gap. Relaxed HSE06 takes HSE06's."]}]}, {"charge": "0", "start": {"vacant_O_site_in_the_perfect_film": {"its_metals_(and_how_many_O_each_has)": "Ga at 1.86 Å (4 O), Ga at 1.86 Å (4 O), Ga at 1.95 Å (5 O)", "Bader_charge_e": -1.31, "electron's_potential_energy_over_the_mean_at_O_eV": -0.08}, "trapped_electrons": {"in_a_bond_whose_level_is_mixed_with_r²SCAN's_highest_valence_state,_or_lies_under_it": "Ga with 3 O (and gains 0.60 e), Ga with 3 O (and gains 0.63 e)", "closest_of_those_metals": "Ga–Ga at 2.39 Å, against 3.07 in the perfect film"}}, "search": "12 relaxations at neighbouring places, 19 NEBs and 18 saddles", "ionising": "It can give electrons to the conduction band. In r²SCAN the lowest such way found has its top 1.82 eV over the start. That is only an upper bound, and has no rate, since the band lies well over its true edge at this k-point. That way is lower than any hop that was found at this charge, so in r²SCAN it would probably ionise first.", "hops": [{"hop": "the vacancy moves", "saddles_on_the_way": 3, "film's_change": {"furthest_move": "O by 1.76 Å", "move_over_0.5_Å": "5 O and 5 Ga", "bonds_broken": "6 Ga–O and 2 Zn–O", "bonds_made": "4 Ga–O"}, "saddle": {"its_unstable_mode_moves_most": "O", "moving_O's_metals": "Ga at 1.88 Å (4 O), Ga at 2.05 Å (4 O), Ga at 2.12 Å (4 O)", "atoms_within_3.5_Å_of_the_moving_O_xyz": "O 0.00 0.00 0.00; Ga 1.20 -0.81 1.20; Ga 1.14 1.60 -0.59; Ga -1.79 -1.04 0.45; O 1.97 -2.13 0.17; O -1.83 2.22 1.17; O 0.74 -1.20 -2.77; Ga 2.14 -1.65 -1.59; O 2.44 0.37 1.95; O 0.57 -1.25 2.86; O -2.11 -0.55 2.31; Zn -0.20 0.36 -3.17; O -3.26 -0.32 -0.44; O 1.24 3.00 0.66; O 0.29 2.89 -1.81; Ga -1.77 1.23 2.73", "imaginary_wavenumber_cm⁻¹": 339}, "end": {"trapped_electrons": {"of_the_highest_filled_level": "Ga with 3 O has 31% (and gains 0.89 e), Zn with 3 O has 15% (and gains 0.29 e)", "closest_of_those_metals": "Ga–Zn at 2.45 Å, against 3.33 in the perfect film"}, "metals_about_the_emptied_site": "Ga2Zn"}, "end_over_the_start_eV": {"r²SCAN": 0.83, "HSE06": 0.77, "DD-PBE0": 0.73, "HISS": 0.58, "HSE06, relaxed": 0.77}, "barrier_eV": {"r²SCAN": 1.91, "HSE06": 2.08, "DD-PBE0": 2.26, "HISS": 2.4, "HSE06, relaxed": 2.08}, "barrier's_range_across_methods": {"eV": 0.49, "percent_of_their_mean": 23}, "repeats": [{"method": "Exact exchange with RPA correlation in our DFT code, on r²SCAN's orbitals, with a screening cutoff of 200 eV and at the same k-point and structures. The program warns of so coarse a mesh, but in one InGaZnO₄ cell a 2×2×2 one moved a level and two barriers by under 0.01 eV (about 1% of a barrier).", "barrier_eV": 2.33}], "zero-point_change_eV": -0.05, "rates": {"100 °C": {"prefactor_THz": 120.0, "log10_of_the_rate_per_second": {"HSE06": -14.0, "DD-PBE0": -16.5, "HISS": -18.4, "HSE06, relaxed": -14.0}, "range_in_decades": 4.4}, "250 °C": {"prefactor_THz": 110.0, "log10_of_the_rate_per_second": {"HSE06": -6.0, "DD-PBE0": -7.8, "HISS": -9.1, "HSE06, relaxed": -6.0}, "range_in_decades": 3.1}, "400 °C": {"prefactor_THz": 100.0, "log10_of_the_rate_per_second": {"HSE06": -1.6, "DD-PBE0": -2.9, "HISS": -4.0, "HSE06, relaxed": -1.6}, "range_in_decades": 2.4}}, "notes": ["At the saddle, in r²SCAN, the highest filled level lies over the conduction edge or within 0.3 eV of it, so in a larger cell the band may take its electrons."]}]}], "note_on_the_runs": "A run of rough relaxations has up to four, with the time of all and the steps of the longest.", "run_times": ["rough r²SCAN relaxations of a search, in our DFT code, 6 runs (173 atoms): 469 to 1,088 s each on 4 vCPUs (AMD EPYC, Intel Xeon).", "rough r²SCAN bands, with their saddles and descents, in our DFT code, 39 runs (173 atoms): 211 to 9,479 s each on 4 vCPUs (AMD EPYC, Intel Xeon).", "rough r²SCAN bands, with their saddles and descents, in our DFT code, 12 runs (173 atoms): 122 to 1,083 s each on 8 vCPUs (AMD EPYC, Intel Xeon).", "r²SCAN saddle search and single point, in our DFT code, 5 runs (173 atoms): 366 to 1,436 s each on 8 vCPUs (AMD EPYC, Intel Xeon).", "single points in HSE06, DD-PBE0, HISS, with the search for lower states, in our DFT code, 8 runs (173 atoms): 37 to 207 s each on one H100.", "HSE06 saddle search and single point, in our DFT code, 4 runs (173 atoms): 24 to 34 s each on one H100.", "r²SCAN relaxation and single point, in our DFT code, 4 runs (173 atoms): 252 to 815 s each on 8 vCPUs (AMD EPYC, Intel Xeon).", "HSE06 relaxation and single point, in our DFT code, 4 runs (173 atoms): 20 to 36 s each on one H100.", "the whole cell's rough r²SCAN force constants, by finite differences, in our DFT code, 7 runs (173 atoms): 178 to 215 s each on one H100.", "single point with r²SCAN, then the RPA, in our DFT code, 4 runs (173 atoms): 87 to 92 s each on one H100.", "single points in r²SCAN, HSE06, DD-PBE0, HISS, with the search for lower states, in our DFT code, 3 runs (173 atoms): 38 to 58 s each on one H100."]}